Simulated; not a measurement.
{"formula": "FeGaCm3S7", "space_group": "P6_3", "property": "magnetic ground state among collinear orders", "method": {"name": "r²SCAN", "program": "dft", "known_error": "On compounds of Ce, Yb and the actinides in our tests, it told rightly whether a magnet has a net moment or is an antiferromagnet in 29 of 41, and gave moments to 30 of 43 that have no magnetic order."}, "notes": ["The moments are spins alone, and a site's is that within a sphere whose radius is about 0.4 of its atom's shortest bond.", "The values with spin–orbit coupling rest on a further run, with no atom moved and the spins started along c. All the others leave it out.", "Nearly all the compounds of Cm from which the hull is built are copies of like elements' compounds, so a missing competing phase is likelier than usual."], "caution": "Some of these results are doubtful; see the notes after them.", "values": {"magnetic_order": "antiferromagnetic", "kind_of_order_is_decided_in_this_method": false, "net_moment_μB_per_formula_unit": 0.0, "site_moments_μB": {"Fe": [3.34, -3.34], "Cm": [6.71, -6.71]}, "with_spin_orbit": {"sizes_of_spin_moments_μB": {"Fe": 3.33, "Cm": 6.54}}, "without_it_on_the_same_k_points": {"sizes_of_spin_moments_μB": {"Fe": 3.34, "Cm": 6.71}}, "list_of_orders_from_another_structure_or_filling": [{"order": "the ground state's order (spins opposed in all of the Fe–Fe pairs at 3.12 Å, 5/6 of the Cm–Fe pairs at 3.41 Å, 2/3 of the Cm–Cm pairs at 4.28 Å, 1/6 of the Cm–Fe pairs at 5.33 Å, 1/3 of the Cm–Cm pairs at 5.56 Å and 2/3 at 5.65 Å)", "energy_meV_per_magnetic_atom": -64}, {"order": "spins opposed in all of the Fe–Fe pairs at 3.12 Å, 2/3 of the Cm–Fe pairs at 3.41 Å, 2/3 of the Cm–Cm pairs at 4.28 Å, 1/3 of the Cm–Fe pairs at 5.33 Å, 2/3 of the Cm–Cm pairs at 5.56 Å and 1/3 at 5.65 Å", "energy_meV_per_magnetic_atom": -64}, {"order": "spins opposed in all of the Fe–Fe pairs at 3.12 Å, 5/6 of the Cm–Fe pairs at 3.41 Å, 1/3 of the Cm–Cm pairs at 4.28 Å, 1/6 of the Cm–Fe pairs at 5.33 Å, 1/3 of the Cm–Cm pairs at 5.56 Å and 2/3 at 5.65 Å", "energy_meV_per_magnetic_atom": -63}, {"order": "Cm opposed to Fe (spins opposed in none of the Fe–Fe pairs at 3.12 Å, all of the Cm–Fe pairs at 3.41 Å, none of the Cm–Cm pairs at 4.28 Å, all of the Cm–Fe pairs at 5.33 Å, none of the Cm–Cm pairs at 5.56 Å and none at 5.65 Å)", "energy_meV_per_magnetic_atom": -26}, {"order": "parallel spins", "energy_meV_per_magnetic_atom": 0}]}, "structure": {"cell": {"a": 9.789, "c": 6.179}, "sites": [["Fe", "2a", 0, 0, 0], ["Ga", "2b", "1/3", "2/3", 0.1027], ["Cm", "6c", 0.1545, 0.3767, 0.6797], ["S", "2b", "1/3", "2/3", 0.4661], ["S", "6c", 0.0905, 0.5685, 0.9513], ["S", "6c", 0.0999, 0.2345, 0.2604]], "relaxed_in": "r²SCAN", "starting_structure": "a guess, made by putting other elements into another crystal's structure, with its cell estimated from like compounds, by learned potentials and a fit to DFT's volumes"}, "ground_state": {"method": "r²SCAN", "program": "dft", "energy_above_hull_meV_per_atom": 2}, "notes_on_the_results": {"notes": ["By their coarse meshes of k-points, the list's energies can be several meV off.", "The runs in the list of orders had another structure, spin state or filling of the orbitals than the ground state, so their energies don't measure the coupling of its spins.", "The magnetic order is undecided, since the states that were compared may fill their orbitals differently. The values are for the one that ends lowest. Spins are opposed in all of the Fe–Fe pairs at 3.09 Å and in 5/6 of the Cm–Fe pairs at 3.40 Å. The pairs that S bridges at over 140° are Cm–S–Fe at 5.29 Å (154°), 1/6 opposed; Cm–S–Cm at 5.56 Å (154°), 1/3 opposed; and Cm–S–Cm at 5.64 Å (148°), 2/3 opposed.", "This is the lowest state found from 33 collinear starts. The list's distances and energies, per Fe or Cm atom, are from rougher runs with fewer k-points, on the structure to which parallel spins first relaxed. With the two compared states relaxed and with the full k-points, this state lies 30 meV per Fe or Cm atom below parallel spins. The list leaves out further states, from −62 up. In the list, the states at −26 and 0 are metals.", "This order drops a symmetry axis through the Fe ions, whose partly filled d level can then take a filling of its orbitals that parallel spins may have missed. So its difference from parallel spins may not be a coupling of the spins, and the order is in doubt.", "Parallel spins gain 40 meV per Fe or Cm atom by a distortion that changes the crystal's symmetry, to which an opposed order led, and the comparison allows for that.", "In its magnetic order, a distortion strains the crystal by up to 0.3% and shifts atoms by up to 0.03 Å, which is averaged out in the structure that is given. Before that averaging, Fe has 6 S at 2.47 to 2.57 Å.", "Without a U, the gap in r²SCAN of a compound with moments on an open d shell can be several times too narrow."]}}